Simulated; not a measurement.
{"reaction": "TiBr4 + SiCl3 → TiBr3 + SiBrCl3", "what": "Abstraction in the gas: SiCl3 takes Br from Ti.", "about": "One reaction of two uncharged molecules in the gas. The first is a precursor for atomic layer or chemical vapour deposition, a fragment of one or the product of its earlier exchanges, and the other a co-reactant, etchant, by-product or radical that it may meet. Such reactions run where doses overlap, and are only analogues of those on a surface. The reaction was listed by rule, so the same pair may react faster in another way, and its molecules may never have been made. Each is taken as a monomer, though some, such as BH3 and many of Al's, dimerise. Formulas show which atoms are joined, and no multiple bonds.", "method": {"program": "PySCF 2.15.1, in Gaussian basis sets with density fitting. Elements beyond Kr have scalar-relativistic core potentials, and lighter ones no relativity.", "search": "The learned potential OrbMol-v2 searched each molecule's shapes, conformers and spins. It sought the path from random guesses with the bonds half made, and by drawing the free molecules together, and followed each saddle down on both sides. Isomers of one complex are taken to interconvert freely.", "structures": "The lowest few forms of each molecule and the lowest path's saddles were relaxed in ωB97X-D3(BJ), in def2-TZVP with def2-SVP on C and H. So were that path's intermediates, and the reactants' complex and the deepest one where the potential binds them by over 34 kJ/mol, in one whole spin. That functional also gave the harmonic vibrations (by finite differences), the dipoles, the Mayer bond orders and the Hirshfeld charges, whose free atoms are spherical, spin-restricted Hartree–Fock ones.", "energies": "Single points on those structures in def2-TZVPD, with no counterpoise correction. ωB97M-V is the main method, and each molecule has the spin that is lowest in it. Open shells are unrestricted, and so is a singlet saddle, pair's complex or molecule with a partly filled d shell, where ωB97X-D3(BJ) finds that lower. Those states were tested for stability only in that functional, from which the others start. The d⁰ molecules of Cr, Ru and Os were tested too, unless a doubt says otherwise, but are taken as open shells only where all four functionals prefer that by 8 kJ/mol or more, since exact exchange favours it. Other singlet molecules are restricted and untested. r²SCAN has no exact exchange, and usually puts barriers too low. Spin–orbit coupling is left out, but for the levels of free O, OH and halogen atoms, which are from separate first-order PBE0 runs in our DFT code.", "CCSD(T)": "On restricted Hartree–Fock orbitals with a frozen core, in def2-TZVPP, plus MP2's change on going to def2-QZVPP. It isn't extrapolated to a complete basis. Transition metals' outer s and p shells, and the d shells of Ga to Br and In to I, are correlated in these valence bases with no counterpoise correction, which overbinds their saddles and complexes (by up to 26 kJ/mol, or 39%, in a few tests in MP2).", "thermal_terms": "Ideal gases at 1 bar, of rigid rotors with unscaled harmonic vibrations, each in one conformer. The entropy of modes under about 100 cm⁻¹ is damped by Grimme's formula. All the methods share these terms.", "rates": "Transition-state theory from the free reactants over each saddle, with Eckart's tunnelling. That is in series with their meeting, as hard spheres 5 Å across, and with the products' parting, by detailed balance with such a meeting (or for a single product, with its falling apart at kT/h). They're forward rates, in the limit of high pressure, with any complex in a steady state. An error of 10 kJ/mol changes one eightfold at 300 °C. The shared entropies' error can be tenfold too, and isn't in the spread."}, "known_errors": ["Against measurements on small molecules, ωB97M-V missed three of our five marks. Its reaction enthalpies are off by 7 kJ/mol on average (8%) in 27 cases with no transition metal, which passed, and by 20 (24%) in 14 with one, which missed. Its 16 rates of abstraction are off threefold on average, which passed. Its 12 other rates are off twentyfold, and their changes between like cases by 106%, which missed. The worst are its only two of transition metals: Ti(NMe2)4 with NH3 is ten million times too slow, for no known reason, and Fe(CO)4 with H2, which changes spin, 20,000 times too fast. Its 20 activation energies are off by 7 kJ/mol (42%), which missed. In that order CCSD(T), which lacks that Ti case, is off by 6%, 16%, elevenfold, eightfold and 21%. Four more cases have no calculated rate. Nearly all the rates are of silanes and germanes, and none is of Mo, W, Ru, Rh or Ir, nor of an exchange between centres, a silylation, an addition to an oxo or a transfer of O.", "In 47 random cases with a rate, most of them small, a separate search from other random starts gave one over ten times higher in 1 (2%), by 300,000 times, and over ten times lower in 2.", "DFT refines only the potential's lowest saddle for a stage, unless that fails. "], "molecules": {"TiBr4": {"spin": "singlet", "reacting_bonds": ["Ti–Br 2.30 Å, order 1.24"], "dipole_D": 0.0, "symmetry_number": 12}, "SiCl3": {"spin": "doublet", "dipole_D": 0.59, "symmetry_number": 3}, "TiBr3": {"spin": "doublet", "dipole_D": 0.01, "symmetry_number": 6}, "SiBrCl3": {"spin": "singlet", "reacting_bonds": ["Si–Br 2.18 Å, order 1.25"], "charges_e": ["Si +0.32"], "dipole_D": 0.09, "symmetry_number": 3}}, "reaction_enthalpy_at_298_K_kJ_mol": {"ωB97M-V": -114.5, "PW6B95-D3(BJ)": -80.5, "PBE0-D3(BJ)": -75.6, "r²SCAN-D4": -36.8, "CCSD(T)": -72.8, "range": "77.7 kJ/mol, 102% of their mean size", "signs": "agree"}, "of_which_zero_point_kJ_mol": 0.9, "reaction_entropy_at_298_K_J_mol_K": 9.6, "ωB97M-V_reaction_free_energy_at_1_bar_kJ_mol": {"100 °C": -118.2, "200 °C": -119.4, "300 °C": -120.6, "400 °C": -121.8}, "paths": [{"whole_spin": "doublet", "tries": 192, "path": "The lowest that one search found. A lower one may exist.", "another_search": "Those tries were in two searches, and the other's path is 4.6 powers of ten slower at 300 °C in ωB97M-V.", "stages": [{"no_barrier": "On the potential the free reactants can fall together into the products' complex with no barrier. ωB97X-D3(BJ) single points at 16 places on that approach, from +1 to -156 kJ/mol over those molecules in their lowest spins, show none over 4 kJ/mol, though one between two of them wouldn't show, and that functional and basis tend to bind more than ωB97M-V does."}], "lowest_complexes_found": [{"what": "the products' complex", "enthalpy_over_the_free_reactants_at_298_K_kJ_mol": {"ωB97M-V": -143.9, "PW6B95-D3(BJ)": -112.7, "PBE0-D3(BJ)": -106.1, "r²SCAN-D4": -55.8, "range": "88.1 kJ/mol, 84% of their mean size", "signs": "agree"}, "entropy_at_298_K_J_mol_K": -150.4, "parting": ["Ti–Br 2.62 Å, order 0.45"], "forming": ["Si–Br 2.24 Å, order 1.01"], "charge_on_the_first_reactants_atoms_e": -0.22, "spin_on_them": 0.99}, {"what": "the reactants' complex", "enthalpy_over_the_free_reactants_at_298_K_kJ_mol": {"ωB97M-V": -23.5, "PW6B95-D3(BJ)": -34.1, "PBE0-D3(BJ)": -30.2, "r²SCAN-D4": -15.8, "range": "18.3 kJ/mol, 71% of their mean size", "signs": "agree"}, "entropy_at_298_K_J_mol_K": -171.4, "parting": ["Ti–Br 2.32 Å, order 1.18"], "forming": ["Si–Br 3.15 Å, order 0.09"], "other_bonds_between_the_two": ["Ti–Si 2.82 Å, order 0.39"], "charge_on_the_first_reactants_atoms_e": -0.01, "spin_on_them": 0.5}]}], "rates": {"caution": "Some of these results are doubtful; see the notes after them.", "no_saddle": "The methods enter only by the reaction's free energy, so their agreement says nothing of the rate's error.", "°C": [100, 200, 300, 400], "log10_rate_constant_cm3_per_molecule_and_s": {"hard spheres": [-9.7, -9.6, -9.6, -9.5]}, "ωB97M-V_log10_chance_per_collision": [0.0, 0.0, 0.0, 0.0], "ωB97M-V_limited_at_300_°C_by": "the reactants' meeting, so this is only a ceiling, and the need to line up can make the real rate far lower", "notes_on_the_results": {"caution": ["The other search's path has a saddle, whose enthalpy in ωB97M-V is -16 kJ/mol over the free reactants, and gives a log10 rate constant of -14.2 at 300 °C. The path here may go through as narrow a pass, whose entropy its ceiling leaves out, so the real rate may be as low as that."]}}, "doubts": ["Some of these results are doubtful; see the notes after them."], "notes_on_the_results": {"doubts": ["The other search's path has a saddle, whose enthalpy in ωB97M-V is -16 kJ/mol over the free reactants, and gives a log10 rate constant of -14.2 at 300 °C. The path here may go through as narrow a pass, whose entropy its ceiling leaves out, so the real rate may be as low as that."]}, "run_times": ["search over shapes, conformers and spins, with the learned potential OrbMol-v2, 4 runs (4 to 5 atoms): 13 to 21 s each on 4 vCPUs (AMD EPYC, Intel Xeon).", "ωB97X-D3(BJ) relaxations and vibrations, and single points in four functionals, in PySCF, 2 runs (5 atoms): 165 to 581 s each on 8 vCPUs (AMD EPYC).", "ωB97X-D3(BJ) relaxations and vibrations, and single points in four functionals, in PySCF (4 atoms): 217 s on 4 vCPUs (AMD EPYC).", "ωB97X-D3(BJ) relaxations and vibrations, and single points in four functionals, in PySCF (4 atoms): 780 s on 16 vCPUs (AMD EPYC).", "search for a reaction's path, with the learned potential OrbMol-v2, 2 runs (9 atoms): 92 to 252 s each on 16 vCPUs (AMD EPYC, Intel Xeon).", "ωB97X-D3(BJ) saddle search and vibrations, and single points in four functionals, in PySCF (9 atoms): 10,470 s on 16 vCPUs (AMD EPYC).", "ωB97X-D3(BJ) relaxation of a complex, its vibrations, and single points in four functionals, in PySCF, 4 runs (9 atoms): 3,178 to 6,937 s each on 16 vCPUs (AMD EPYC, Intel Xeon).", "ωB97X-D3(BJ) single points along a path, in PySCF (9 atoms): 2,947 s on 16 vCPUs (AMD EPYC).", "CCSD(T) in a triple-zeta basis, and MP2 in that and a quadruple-zeta one, in PySCF, 2 runs (4 to 5 atoms): 996 to 1,640 s each on 16 vCPUs (AMD EPYC).", "CCSD(T) in a triple-zeta basis, and MP2 in that and a quadruple-zeta one, in PySCF, 2 runs (4 to 5 atoms): 267 to 302 s each on 8 vCPUs (AMD EPYC)."]}